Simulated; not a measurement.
{"material": "amorphous La₅₁Si₄₉ oxide", "family": "silicate, aluminate and oxynitride glasses", "design": {"Al": 0, "Mg": 0, "Sr": 0, "La": 51, "Y": 0, "Sc": 0, "Ta": 0, "Ti": 0, "nitrogen": 0}, "nominal_atomic_percent": {"La": 18.58, "Si": 17.85, "O": 63.57}, "method": "One small cell of this glass, which a learned potential quenched from the melt. r²SCAN in the DFT code relaxed the atoms without spin, in a cell whose volume the potential had set, and HSE06 was run on the result. A gap lies between a cell's highest filled and lowest empty levels at Γ, so tail and defect states count. The formation energy is from the elements' crystals and O₂ and N₂ molecules, with no correction. The quench is many orders of magnitude faster than any real melt's, and the glass has no hydrogen or pores, so a deposited film may be denser or lighter. This composition may crystallise or unmix when it is really melted.", "check_against_measurements": "None of these values has been checked against measurements.", "atoms_in_the_cell": {"La": 14, "O": 49, "Si": 14}, "shows_crystalline_order": false, "formation_energy_ev_per_atom": -3.384, "r2scan_gap_ev": 4.636, "hse06_gap_ev": 5.945, "relaxation": {"converged": true, "steps": 6, "energy_change_ev": -0.109, "largest_force_left_ev_per_angstrom": 0.051}, "structure_from_the_learned_potential": {"cubic_cell_side_angstrom": 10.431, "positions_angstrom": {"La": [[6.775, 7.612, 3.034], [10.153, 2.922, 7.237], [0.217, 1.523, 2.932], [3.386, 7.974, 9.102], [6.017, 0.207, 0.133], [9.699, 9.573, 6.075], [4.795, 10.055, 6.327], [7.829, 3.54, 1.263], [9.537, 7.643, 9.773], [0.715, 5.215, 4.007], [3.132, 3.671, 8.835], [6.281, 5.705, 7.205], [4.439, 3.568, 3.652], [2.603, 8.93, 2.492]], "O": [[1.239, 0.643, 5.041], [9.02, 4.118, 3.732], [0.654, 3.572, 9.18], [3.849, 1.514, 5.157], [4.487, 7.644, 6.703], [2.105, 2.561, 6.879], [5.555, 9.341, 8.564], [1.791, 1.06, 9.765], [0.149, 0.458, 7.821], [2.82, 7.124, 0.993], [0.629, 7.398, 3.173], [3.67, 9.852, 0.462], [7.064, 2.174, 9.717], [2.207, 6.736, 5.604], [1.099, 8.979, 9.522], [5.791, 7.322, 0.989], [10.282, 3.23, 1.297], [4.577, 5.483, 5.225], [7.932, 3.734, 7.703], [5.892, 2.093, 2.356], [6.612, 4.873, 2.973], [2.825, 5.284, 2.953], [6.575, 0.83, 4.631], [4.829, 6.125, 9.179], [4.501, 4.986, 1.017], [8.287, 1.288, 2.502], [4.111, 1.955, 10.334], [7.524, 7.329, 8.319], [6.561, 1.599, 7.094], [7.966, 9.571, 9.45], [6.952, 5.112, 10.367], [5.351, 3.629, 8.095], [0.39, 5.086, 6.332], [2.425, 1.07, 1.965], [6.291, 9.888, 2.426], [8.867, 8.778, 4.018], [8.872, 1.581, 5.643], [0.294, 9.703, 2.261], [8.821, 7.827, 1.649], [2.129, 6.027, 8.187], [6.836, 3.385, 5.116], [9.922, 5.534, 0.165], [1.879, 3.04, 4.273], [0.171, 7.617, 7.166], [4.15, 8.029, 4.174], [2.022, 4.605, 0.547], [7.38, 9.414, 6.707], [2.765, 9.977, 7.762], [7.58, 6.023, 5.101]], "Si": [[7.584, 4.646, 4.271], [6.731, 2.802, 8.271], [1.196, 6.384, 6.92], [1.42, 10.331, 8.65], [0.439, 4.253, 0.178], [6.798, 0.892, 2.993], [7.304, 1.88, 5.658], [5.61, 5.939, 0.17], [2.984, 0.939, 0.454], [7.118, 8.905, 8.226], [3.849, 6.929, 5.375], [3.019, 5.591, 1.397], [9.849, 8.421, 2.761], [2.271, 1.874, 5.401]]}}, "structure_relaxed_by_dft": {"cubic_cell_side_angstrom": 10.431, "positions_angstrom": {"La": [[6.788, 7.632, 3.077], [10.151, 2.908, 7.253], [0.211, 1.503, 2.924], [3.354, 7.95, 9.064], [6.032, 0.173, 0.13], [9.689, 9.561, 6.1], [4.787, 10.053, 6.33], [7.835, 3.561, 1.266], [9.525, 7.65, 9.786], [0.69, 5.213, 3.973], [3.121, 3.587, 8.81], [6.304, 5.7, 7.204], [4.442, 3.586, 3.659], [2.575, 8.896, 2.463]], "O": [[1.225, 0.626, 5.035], [9.01, 4.119, 3.714], [0.628, 3.558, 9.208], [3.824, 1.519, 5.107], [4.462, 7.633, 6.719], [2.117, 2.528, 6.875], [5.536, 9.308, 8.572], [1.805, 1.068, 9.767], [0.158, 0.485, 7.811], [2.786, 7.092, 0.941], [0.626, 7.422, 3.172], [3.663, 9.817, 0.433], [7.035, 2.173, 9.733], [2.189, 6.748, 5.582], [1.081, 8.979, 9.475], [5.816, 7.379, 1.011], [10.339, 3.262, 1.357], [4.567, 5.484, 5.248], [7.917, 3.746, 7.731], [5.886, 2.112, 2.362], [6.616, 4.892, 2.984], [2.843, 5.273, 2.938], [6.55, 0.847, 4.643], [4.878, 6.163, 9.2], [4.563, 5.025, 1.052], [8.28, 1.295, 2.527], [4.135, 1.909, 10.345], [7.535, 7.33, 8.32], [6.547, 1.61, 7.103], [7.972, 9.602, 9.376], [7.014, 5.191, 10.401], [5.339, 3.631, 8.112], [0.377, 5.069, 6.299], [2.428, 1.027, 1.964], [6.278, 9.915, 2.443], [8.885, 8.809, 4.013], [8.857, 1.593, 5.664], [0.285, 9.697, 2.209], [8.803, 7.813, 1.673], [2.134, 5.999, 8.148], [6.842, 3.398, 5.121], [10.033, 5.577, 0.227], [1.824, 3.035, 4.283], [0.164, 7.598, 7.154], [4.14, 8.034, 4.195], [2.1, 4.544, 0.529], [7.299, 9.365, 6.666], [2.769, 10.01, 7.75], [7.588, 6.015, 5.109]], "Si": [[7.593, 4.65, 4.272], [6.719, 2.809, 8.289], [1.179, 6.361, 6.9], [1.419, 10.351, 8.646], [0.488, 4.26, 0.214], [6.785, 0.915, 3.007], [7.292, 1.892, 5.665], [5.653, 5.992, 0.189], [2.994, 0.902, 0.455], [7.1, 8.893, 8.207], [3.83, 6.928, 5.384], [3.054, 5.576, 1.377], [9.843, 8.434, 2.753], [2.252, 1.864, 5.384]]}}, "run_times": ["a learned potential's quench at 7 K/ps in LAMMPS, 4 melts to a run, 4 runs (398 atoms): 3,168 to 4,231 s each on 4 vCPUs (AMD EPYC).", "a learned potential's quench of 6 small cells in LAMMPS (77 atoms): 256 s on 4 vCPUs (AMD EPYC).", "r²SCAN relaxation, 6 runs (77 to 82 atoms): 21 to 75 s each on 16 vCPUs (AMD EPYC).", "r²SCAN single point, 6 runs (77 to 82 atoms): 5 to 14 s each on 16 vCPUs (AMD EPYC).", "HSE06 single point, 6 runs (77 to 82 atoms): 13 to 25 s each on 16 vCPUs (AMD EPYC)."]}